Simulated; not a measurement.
{"formula": "Y7FeBr12", "space_group": "P-1", "property": "effective masses", "method": {"name": "r²SCAN+rVV10 without spin–orbit coupling or phonons, as the bare bands' conductivity masses, averaged over each edge's carriers at 300 K", "program": "The DFT code and BoltzTraP2 26.3.1"}, "notes": ["A carrier's mass is the harmonic mean over directions.", "The distance to the next band is the least at one k-point, among the states within 0.1 eV of the edge.", "A density-of-states mass is that of one band with both spins which would hold as many carriers.", "The moments are held in their order, which a real crystal may have lost at 300 K. Another order, even of nearly the same energy, can halve or double a heavy mass.", "Coordinates of k are in the reciprocal axes of the conventional cell.", "The remaining notes are on the crystal's structure and ground state.", "Without a U, the gap in r²SCAN+rVV10 of a compound with moments on an open d shell can be several times too narrow.", "r²SCAN+rVV10 can choose the wrong magnetic order, or give one to a crystal that really has none."], "caution": "Some of these results are doubtful; see the notes after them.", "values": {"electron_mass_mₑ": 5.8, "electron_masses_by_direction_mₑ": {"at 5° from the normal to the ab plane": 4.1, "at 5° from b": 6.1, "at 7° from the normal to the bc plane": 9.1}, "electron_density_of_states_mass_mₑ": 5.1, "effective_density_of_conduction_states_at_300_K_per_cm3": 2.9e+20, "conduction_bottom_at": "zone-boundary point k = (−0.5, 0.5, 0.5)", "distance_to_the_next_conduction_band_of_its_spin_eV": 0.0, "distance_to_the_conduction_bottom_of_the_other_spin_eV": 0.03, "hole_mass_mₑ": 2.3, "hole_masses_by_direction_mₑ": {"at 6° from a": 1.1, "at 7° from the normal to the ac plane": 2.6, "at 2° from the normal to the ab plane": 22}, "hole_density_of_states_mass_mₑ": 1.7, "effective_density_of_valence_states_at_300_K_per_cm3": 5.4e+19, "valence_top_at": "zone-boundary point k = (0, 0.5, 0)", "distance_to_the_next_valence_band_of_its_spin_eV": 0.01, "distance_to_the_valence_top_of_the_other_spin_eV": 0.16}, "structure": {"cell": {"a": 8.985, "b": 9.02, "c": 15.703, "alpha": 94.15, "beta": 94.15, "gamma": 107.16}, "sites": [["Y", "2i", 0.0246, 0.7378, 0.0513], ["Y", "2i", 0.0556, 0.1261, 0.1518], ["Y", "2i", 0.2055, 0.4126, 0.5133], ["Y", "2i", 0.2548, 0.2559, 0.745], ["Y", "2i", 0.2974, 0.0887, 0.988], ["Y", "2i", 0.449, 0.373, 0.3457], ["Y", "2i", 0.4747, 0.7614, 0.4487], ["Fe", "1a", 0, 0, 0], ["Fe", "1h", 0.5, 0.5, 0.5], ["Br", "2i", 0.0415, 0.4347, 0.1154], ["Br", "2i", 0.0686, 0.8433, 0.2364], ["Br", "2i", 0.113, 0.266, 0.3393], ["Br", "2i", 0.1411, 0.6911, 0.4625], ["Br", "2i", 0.1877, 0.1057, 0.5777], ["Br", "2i", 0.2216, 0.5382, 0.6957], ["Br", "2i", 0.2729, 0.9724, 0.8039], ["Br", "2i", 0.3101, 0.3888, 0.9164], ["Br", "2i", 0.3575, 0.8056, 0.035], ["Br", "2i", 0.3933, 0.2335, 0.1616], ["Br", "2i", 0.4201, 0.654, 0.263], ["Br", "2i", 0.4596, 0.0644, 0.3846]], "relaxed_in": "r²SCAN+rVV10", "starting_structure": "a guess, made by putting other elements into another crystal's structure, and relaxing or resizing it with learned potentials"}, "ground_state": {"method": "r²SCAN+rVV10", "program": "dft", "energy_above_hull_meV_per_atom": 0, "magnetic_order": "ferrimagnetic", "kind_of_order_is_decided_in_this_method": false}, "notes_on_the_results": {"notes": ["HSE06 puts the conduction bottom at Γ, so the electrons' masses may differ from these.", "HSE06 puts the valence top at zone-boundary point k = (0, 0.5, −0.5), so the holes' masses may differ from these.", "The gap of these bands, 0.17 eV, is well under HSE06's, 0.43, but HSE06 can overstate the gaps of such compounds, so either may be the nearer.", "The real crystal may be a metal, without these band edges.", "The remaining notes are on the crystal's structure and ground state.", "The crystal's relaxation began in space group R-3 with 20 atoms in the primitive cell, and didn't keep that symmetry.", "The magnetic order is undecided, since an order that lay near or below parallel spins in rougher runs has no final run on this structure."], "on_the_method": {"known_error": "We have no test on magnets or on bands as narrow as its electrons', whose masses depend strongly on the functional, and whose real carriers often hop as small polarons."}}, "run_times": {"this_property": ["r²SCAN+rVV10 single point with band energies, 5 runs (40 atoms, 108 k-points, spin-polarised): from 6.9 min (bands at 31 k-points) to 19 min (bands at 320 k-points) on 16 vCPUs (Intel Xeon), summing to 56 min.", "BoltzTraP2, band interpolation and Boltzmann transport (40 atoms, 21 bands, 512 irreducible k-points): 6 s on 4 vCPUs (AMD EPYC).", "Together these used 15 vCPU-hours."]}}